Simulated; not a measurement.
{"material": "C2/m Al₂O₃(100) on P4₂/nmc Zn₃P₂(001)", "family": "junctions of semiconductors and insulators", "design": {"substrate": "Zn3P2", "film": "Al2O3 C2/m", "fit": 1}, "method": "One abrupt interface between two stoichiometric slabs in vacuum, at 0 K, with the film strained to the substrate. Indices are on the axes of each space group's standard setting. Each crystal was relaxed beforehand in r²SCAN+rVV10 in VASP. The learned potential PET-MAD ranked its faces and endings, and with D3 chose the arrangement, and but for magnetic metals and some other magnets set the film's thinning and inner displacements and each slab's far face, which DFT holds as they are. r²SCAN+rVV10 in our DFT code (PAW, 480 eV, dipole correction) relaxed up to 6 Å on each side of the interface, and the same atoms of each slab alone, for up to three pairs of endings. The values are those of the pair with the highest work of separation less the cost of its two cuts, which is the potential's less what the bare slabs gain in DFT. Band edges are those of the unstrained bulk crystals in HSE06, plus any spin–orbit shift from r²SCAN in VASP, lined up by the atoms' potentials in each slab's middle, and followed to the interface along any field there.", "check_against_measurements": {"summary": "The valence offsets were compared with published measurements on 103 pairs, whatever face was measured, and the conduction offsets on 40, many of them derived from measured gaps. They were 0.91 and 0.93 eV off (root mean square). Half of the valence offsets were within 0.38 eV, but 19 missed by over 1 eV, and the worst by 3.9 eV. Sorted afterwards, those with a face that is said to be made neutral by a partly filled plane, or with a warning of a field, did no better than predicting no change, and those with a gap of over 6 eV were about 1.2 eV off. The work and the dipole are unchecked. About a fifth of the library was added after this comparison: most of its magnets, ordered alloys and semimetals, every crystal of over 24 atoms, and those with Pr, Nd or a noble gas.", "properties": {"valence offset": {"bar": "missed, with a mean error in a change of 0.92 eV, against a bar of 0.35 and 1.76 for predicting no change", "least_change_taken_as_resolved": "0.95 eV"}, "conduction offset": {"bar": "missed, with a mean error in a change of 0.70 eV, against a bar of 0.35 and 1.42 for predicting no change", "least_change_taken_as_resolved": "0.95 eV"}}}, "known_limit": "Our DFT code often warns that a k-mesh, which is shifted off Γ, lacks the crystal's symmetry. For 107 bulk crystals with that warning, the HSE06 gaps were within 0.1 eV of VASP's. Its effect on the slabs is untested.", "warnings": ["Only those faces of Zn₃P₂ that have small cells were tried, so it may have one of lower energy.", "Nothing tests how far the two crystals would react in time, or whether this interface could be grown. Other faces, endings or oxygen contents can give very different values."], "caution": "Some of these results are doubtful; see the notes after them.", "substrate": {"formula": "Zn3P2", "space_group": "P4_2/nmc", "lattice_lengths_A": [7.996, 7.996, 11.306], "face": "(001)", "cells_in_the_ending": 1, "outer_planes_before_relaxing": "Zn₂, P₂ at 1.2 Å, Zn₄ at 2.7 Å (the cut goes through a plane of P₄, and leaves it partly filled, with P₂)", "on_the_relaxed_bare_face": "each element's outermost atom lies at a depth of 0.0 Å for Zn and 0.6 Å for P", "hse06_gap_eV": 1.17, "r2scan_rvv10_gap_without_spin_orbit_coupling_eV": 0.67, "spin_orbit_coupling_included": true, "bare_ionisation_energy_eV": 3.25, "bare_electron_affinity_eV": 2.08}, "film": {"formula": "Al2O3", "space_group": "C2/m", "lattice_lengths_A": [11.754, 2.903, 5.61], "face": "(100)", "cells_in_the_ending": 1, "outer_planes_before_relaxing": "AlO₂, Al at 0.9 Å, O₂ at 2.0 Å", "on_the_relaxed_bare_face": "each element's outermost atom lies at a depth of 0.0 Å for O and 0.3 Å for Al", "note": "The lattice lengths are the unstrained crystal's, and the bare levels the strained film's.", "hse06_gap_eV": 6.64, "r2scan_rvv10_gap_without_spin_orbit_coupling_eV": 5.57, "spin_orbit_coupling_included": false, "bare_ionisation_energy_eV": 7.99, "bare_electron_affinity_eV": 1.35}, "fit": "4 cells of Al₂O₃(100) on 1 of Zn₃P₂(001), with [02-1] along [100], in 63.9 Å² and 240 atoms; the film is strained by +0.8% and −2.6% in the plane and +0.9% along its normal", "values": {"valence_offset_eV": -5.53, "conduction_offset_eV": -0.06, "work_of_separation_J_per_m2": 0.38, "shortest_distance_across_A": 2.17, "interface_dipole_eV": -0.8, "alignment": "between types I and II, as the two conduction edges are nearly level"}, "standard_errors": {}, "definitions": {"valence_offset_eV": "The film's valence edge less the substrate's.", "conduction_offset_eV": "The film's conduction edge less the substrate's.", "work_of_separation_J_per_m2": "The energy to part the interface into two relaxed slabs, with the film still strained.", "shortest_distance_across_A": "The shortest distance between an atom of the substrate and one of the film.", "interface_dipole_eV": "How far joining raises the film's levels against the substrate's, from where a common vacuum level puts them."}, "search": ["the learned potential PET-MAD, with D3's dispersion, relaxed 32 placings of 2 pairs of endings, and has a work of separation of 0.62 J/m² for this one", "Zn₃P₂ ends, before relaxing and in one cell of its face, in Zn₂, P₂ at 1.2 Å, Zn₄ at 2.7 Å (the cut goes through a plane of P₄, and leaves it partly filled, with P₂)", "Al₂O₃ ends, before relaxing and in one cell of its face, in AlO₂, Al at 0.9 Å, O₂ at 2.0 Å"], "other_endings": ["in the same DFT with Zn₃P₂ ending in P₂, Zn₂ at 1.2 Å, Zn₄ at 1.6 Å, P₄ at 2.9 Å (the cut goes through a plane of P₄, and leaves it partly filled, with P₂), which ranks 0.08 J/m² behind: valence offset −3.99 eV, conduction offset +1.48 eV, dipole −0.65 eV and work of separation 0.27 J/m², with a bare ionisation energy of 4.65 eV for Zn₃P₂ and O–Zn nearest across (its joined cell's furthest atom, of Zn, moved 1.90 Å; less sure, for a rearranged joined cell and a rearranged bare slab)"], "bonding": "shortest distance across 2.17 Å (O–Zn, the film's atom first); contacts within 1.17 times their covalent radii and 0.7 Å of both atoms' shortest: O–Zn 3.1 per nm² at 2.17–2.19 Å", "structure": {"cell_A": [[7.996, 0.0, 0.0], [0.0, 7.996, 0.0], [0.0, 0.0, 60.48]], "symbols": "Zn Zn P P Zn Zn Zn Zn P P P P Zn Zn Zn Zn Zn Zn P P P P Zn Zn Zn Zn Zn Zn P P P P Zn Zn Zn Zn Zn Zn P P P P Zn Zn Zn Zn Zn Zn P P P P Zn Zn Zn Zn Zn Zn P P P P Zn Zn Zn Zn Zn Zn P P P P Zn Zn Zn Zn P P Zn Zn O O Al Al O O Al Al O O O O Al Al O O Al Al O O O O Al Al O O Al Al O O O O Al Al O O Al Al O O O O Al Al O O Al Al O O O O Al Al O O Al Al O O O O Al Al O O Al Al O O O O Al Al O O Al Al O O O O Al Al O O Al Al O O O O Al Al O O Al Al O O O O Al Al O O Al Al O O O O Al Al O O Al Al O O O O Al Al O O Al Al O O O O Al Al O O Al Al O O O O Al Al O O Al Al O O O O Al Al O O Al Al O O", "substrate_atoms": 80, "positions_from_the_learned_potential_A": [[3.96, 5.95, 6.51], [3.96, 2.06, 6.5], [4.02, 0.01, 7.14], [3.98, 4.0, 7.42], [2.39, 0.01, 8.84], [5.63, 7.99, 8.85], [5.62, 3.99, 9.13], [2.35, 4.0, 9.15], [6.04, 1.93, 10.03], [1.95, 1.93, 10.03], [1.97, 6.07, 10.02], [6.05, 6.06, 10.01], [4.01, 5.79, 11.25], [4.0, 2.2, 11.26], [8.0, 2.27, 11.29], [0.01, 5.72, 11.28], [6.02, 7.98, 11.73], [1.97, 7.98, 11.73], [4.0, 0.0, 12.8], [4.0, 4.0, 12.81], [0.0, 0.0, 12.89], [0.0, 4.0, 12.9], [5.97, 4.0, 14.02], [2.02, 4.0, 14.02], [4.0, 1.74, 14.37], [4.0, 6.26, 14.37], [0.0, 6.26, 14.47], [0.0, 1.74, 14.47], [5.97, 2.03, 15.68], [2.03, 2.03, 15.68], [2.03, 5.97, 15.68], [5.97, 5.97, 15.68], [6.26, 0.0, 16.88], [1.74, 0.0, 16.88], [1.74, 4.0, 16.98], [6.26, 4.0, 16.98], [4.0, 5.97, 17.33], [4.0, 2.02, 17.33], [4.0, 0.0, 18.45], [0.0, 0.0, 18.47], [4.0, 4.0, 18.54], [0.0, 4.0, 18.56], [0.0, 6.02, 19.67], [0.0, 1.97, 19.67], [2.26, 0.0, 20.02], [5.74, 0.0, 20.02], [5.74, 4.0, 20.12], [2.26, 4.0, 20.12], [6.03, 1.97, 21.33], [1.97, 1.97, 21.33], [1.97, 6.03, 21.33], [6.03, 6.03, 21.33], [4.0, 5.74, 22.54], [4.0, 2.26, 22.54], [0.0, 2.26, 22.64], [0.0, 5.74, 22.64], [6.02, 0.0, 22.99], [1.97, 0.0, 22.99], [4.0, 0.0, 24.1], [4.0, 4.0, 24.07], [0.0, 8.0, 24.18], [7.99, 4.0, 24.16], [5.96, 4.01, 25.28], [2.03, 4.0, 25.27], [3.99, 1.7, 25.75], [4.01, 6.31, 25.76], [0.01, 6.2, 25.76], [7.99, 1.8, 25.75], [5.95, 2.07, 26.96], [2.04, 2.06, 26.97], [2.05, 5.93, 26.96], [5.97, 5.93, 26.97], [6.4, 0.01, 27.9], [1.58, 7.99, 27.9], [1.61, 4.0, 28.16], [6.4, 3.99, 28.16], [7.99, 7.99, 29.6], [0.01, 3.99, 29.83], [7.94, 6.06, 30.62], [0.06, 1.93, 30.63], [3.82, 0.18, 53.98], [6.07, 5.92, 53.95], [7.95, 6.05, 53.71], [4.94, 7.05, 53.14], [5.93, 0.07, 52.1], [7.97, 6.03, 51.89], [6.94, 5.05, 50.89], [5.99, 0.0, 50.21], [5.84, 6.16, 50.11], [4.04, 7.95, 50.01], [5.88, 0.11, 48.25], [2.07, 7.92, 48.12], [3.92, 0.08, 48.07], [6.97, 7.03, 47.32], [5.93, 6.07, 46.3], [4.01, 7.98, 46.21], [4.97, 1.02, 45.2], [6.02, 5.98, 44.44], [7.87, 6.13, 44.39], [4.06, 5.94, 44.26], [5.9, 6.09, 42.5], [4.09, 7.91, 42.37], [5.94, 0.06, 42.32], [6.99, 5.02, 41.57], [7.95, 6.05, 40.55], [6.02, 7.96, 40.46], [4.99, 7.0, 39.45], [4.04, 1.96, 38.69], [3.89, 0.11, 38.64], [6.07, 5.93, 38.51], [7.91, 6.08, 36.73], [4.12, 5.87, 36.62], [5.96, 6.03, 36.58], [5.01, 0.99, 35.88], [3.98, 0.02, 34.86], [6.04, 5.97, 34.65], [5.02, 4.98, 33.64], [4.0, 7.99, 33.06], [3.9, 6.11, 32.81], [2.14, 7.85, 32.78], [1.82, 6.18, 53.98], [4.07, 3.92, 53.95], [5.95, 4.05, 53.71], [2.94, 5.05, 53.14], [3.93, 6.06, 52.1], [5.97, 4.03, 51.89], [4.94, 3.05, 50.89], [4.0, 6.0, 50.21], [3.84, 4.16, 50.11], [2.04, 5.96, 50.01], [3.88, 6.11, 48.25], [0.07, 5.92, 48.12], [1.92, 6.07, 48.07], [4.97, 5.03, 47.32], [3.93, 4.07, 46.3], [2.01, 5.98, 46.21], [2.97, 7.02, 45.2], [4.02, 3.98, 44.44], [5.87, 4.13, 44.39], [2.06, 3.94, 44.26], [3.9, 4.1, 42.5], [2.09, 5.91, 42.37], [3.94, 6.06, 42.32], [4.99, 3.02, 41.57], [5.95, 4.05, 40.55], [4.02, 5.97, 40.46], [2.99, 5.0, 39.45], [2.04, 7.96, 38.69], [1.89, 6.11, 38.64], [4.08, 3.93, 38.51], [5.92, 4.09, 36.73], [2.12, 3.88, 36.61], [3.96, 4.04, 36.58], [3.01, 6.99, 35.88], [1.97, 6.03, 34.86], [4.02, 3.97, 34.66], [3.0, 3.0, 33.63], [2.06, 5.99, 33.07], [1.87, 4.14, 32.82], [0.11, 5.93, 32.71], [7.82, 4.18, 53.98], [2.08, 1.92, 53.95], [3.95, 2.05, 53.71], [0.94, 3.05, 53.14], [1.93, 4.07, 52.1], [3.97, 2.03, 51.89], [2.94, 1.06, 50.89], [2.0, 4.0, 50.21], [1.84, 2.16, 50.11], [0.04, 3.96, 50.01], [1.89, 4.11, 48.25], [6.07, 3.93, 48.12], [7.92, 4.07, 48.07], [2.97, 3.03, 47.32], [1.94, 2.07, 46.3], [0.01, 3.98, 46.21], [0.97, 5.02, 45.2], [2.02, 1.98, 44.44], [3.87, 2.13, 44.39], [0.06, 1.94, 44.26], [1.9, 2.1, 42.5], [0.09, 3.91, 42.37], [1.94, 4.06, 42.32], [2.99, 1.02, 41.57], [3.95, 2.05, 40.55], [2.03, 3.97, 40.46], [0.99, 3.01, 39.45], [0.04, 5.96, 38.69], [7.88, 4.11, 38.64], [2.08, 1.93, 38.51], [3.91, 2.09, 36.74], [0.12, 1.89, 36.62], [1.96, 2.04, 36.58], [1.0, 4.98, 35.86], [7.98, 4.01, 34.81], [2.01, 1.98, 34.65], [1.04, 0.95, 33.64], [0.0, 4.0, 32.99], [7.9, 2.06, 32.73], [6.14, 3.84, 32.79], [5.82, 2.18, 53.98], [0.08, 7.92, 53.95], [1.95, 0.05, 53.71], [6.94, 1.06, 53.14], [7.93, 2.07, 52.1], [1.97, 0.03, 51.89], [0.94, 7.05, 50.89], [7.99, 2.0, 50.21], [7.84, 0.16, 50.11], [6.04, 1.96, 50.01], [7.88, 2.11, 48.25], [4.07, 1.93, 48.12], [5.92, 2.08, 48.07], [0.97, 1.03, 47.32], [7.93, 0.07, 46.3], [6.01, 1.98, 46.21], [6.97, 3.02, 45.2], [0.02, 7.97, 44.44], [1.87, 0.13, 44.39], [6.06, 7.94, 44.26], [7.9, 0.1, 42.5], [6.09, 1.91, 42.37], [7.94, 2.06, 42.32], [0.99, 7.02, 41.57], [1.95, 0.06, 40.55], [0.03, 1.97, 40.46], [6.98, 1.01, 39.45], [6.04, 3.96, 38.69], [5.88, 2.11, 38.64], [0.08, 7.93, 38.51], [1.91, 0.09, 36.74], [6.12, 7.87, 36.62], [7.96, 0.04, 36.59], [7.02, 3.0, 35.86], [5.99, 2.01, 34.86], [0.03, 7.97, 34.66], [6.98, 7.03, 33.65], [5.94, 2.0, 33.07], [5.87, 0.14, 32.8], [4.11, 1.87, 32.79]], "relaxed_positions_A": [[3.96, 5.95, 6.51], [3.96, 2.06, 6.5], [4.02, 0.01, 7.14], [3.98, 4.0, 7.42], [2.39, 0.01, 8.84], [5.63, 7.99, 8.85], [5.62, 3.99, 9.13], [2.35, 4.0, 9.15], [6.04, 1.93, 10.03], [1.95, 1.93, 10.03], [1.97, 6.07, 10.02], [6.05, 6.06, 10.01], [4.01, 5.79, 11.25], [4.0, 2.2, 11.26], [8.0, 2.27, 11.29], [0.01, 5.72, 11.28], [6.02, 7.98, 11.73], [1.97, 7.98, 11.73], [4.0, 0.0, 12.8], [4.0, 4.0, 12.81], [0.0, 0.0, 12.89], [0.0, 4.0, 12.9], [5.97, 4.0, 14.02], [2.02, 4.0, 14.02], [4.0, 1.74, 14.37], [4.0, 6.26, 14.37], [0.0, 6.26, 14.47], [0.0, 1.74, 14.47], [5.97, 2.03, 15.68], [2.03, 2.03, 15.68], [2.03, 5.97, 15.68], [5.97, 5.97, 15.68], [6.26, 0.0, 16.88], [1.74, 0.0, 16.88], [1.74, 4.0, 16.98], [6.26, 4.0, 16.98], [4.0, 5.97, 17.33], [4.0, 2.02, 17.33], [4.0, 0.0, 18.45], [0.0, 0.0, 18.47], [4.0, 4.0, 18.54], [0.0, 4.0, 18.56], [0.0, 6.02, 19.67], [0.0, 1.97, 19.67], [2.26, 0.0, 20.02], [5.74, 0.0, 20.02], [5.74, 4.0, 20.12], [2.26, 4.0, 20.12], [6.03, 1.97, 21.33], [1.97, 1.97, 21.33], [1.97, 6.03, 21.33], [6.03, 6.03, 21.33], [4.0, 5.74, 22.54], [4.0, 2.26, 22.54], [0.0, 2.26, 22.64], [0.0, 5.74, 22.64], [6.02, 0.0, 22.99], [1.97, 0.0, 22.99], [4.0, 0.0, 24.1], [4.0, 4.0, 24.1], [0.0, 8.0, 24.22], [7.99, 4.0, 24.18], [5.97, 4.0, 25.27], [2.02, 4.0, 25.27], [3.99, 1.74, 25.71], [4.01, 6.25, 25.71], [0.0, 6.18, 25.78], [7.99, 1.81, 25.78], [5.94, 2.07, 26.99], [2.05, 2.07, 27.0], [2.06, 5.92, 26.99], [5.95, 5.92, 27.0], [6.39, 0.01, 27.86], [1.6, 7.99, 27.87], [1.64, 4.0, 28.19], [6.37, 3.99, 28.19], [7.99, 7.99, 29.59], [0.01, 4.0, 29.9], [7.93, 6.07, 30.6], [0.08, 1.92, 30.6], [3.81, 0.18, 53.98], [6.07, 5.92, 53.95], [7.94, 6.05, 53.71], [4.94, 7.06, 53.14], [5.93, 0.07, 52.09], [7.96, 6.03, 51.89], [6.94, 5.06, 50.89], [5.99, 0.01, 50.21], [5.83, 6.16, 50.11], [4.04, 7.96, 50.01], [5.88, 0.12, 48.25], [2.07, 7.93, 48.12], [3.92, 0.08, 48.07], [6.97, 7.03, 47.32], [5.93, 6.07, 46.3], [4.0, 7.98, 46.21], [4.97, 1.03, 45.2], [6.02, 5.98, 44.44], [7.86, 6.13, 44.39], [4.05, 5.95, 44.26], [5.9, 6.1, 42.5], [4.08, 7.91, 42.37], [5.93, 0.06, 42.32], [6.98, 5.02, 41.56], [7.94, 6.06, 40.55], [6.02, 7.97, 40.46], [4.98, 7.01, 39.44], [4.03, 1.96, 38.69], [3.88, 0.11, 38.64], [6.07, 5.93, 38.51], [7.91, 6.08, 36.74], [4.12, 5.88, 36.64], [5.96, 6.04, 36.55], [5.01, 0.99, 35.87], [3.98, 0.02, 34.87], [6.03, 5.97, 34.67], [5.02, 4.98, 33.62], [4.0, 7.99, 33.04], [3.9, 6.12, 32.82], [2.15, 7.85, 32.8], [1.82, 6.18, 53.98], [4.07, 3.92, 53.95], [5.94, 4.05, 53.71], [2.94, 5.06, 53.14], [3.93, 6.07, 52.09], [5.97, 4.03, 51.89], [4.94, 3.06, 50.89], [3.99, 6.0, 50.21], [3.83, 4.16, 50.11], [2.04, 5.96, 50.01], [3.88, 6.11, 48.25], [0.07, 5.93, 48.12], [1.92, 6.08, 48.07], [4.97, 5.03, 47.32], [3.93, 4.07, 46.3], [2.01, 5.98, 46.21], [2.97, 7.02, 45.2], [4.02, 3.98, 44.44], [5.86, 4.13, 44.39], [2.06, 3.95, 44.26], [3.9, 4.1, 42.5], [2.09, 5.91, 42.37], [3.93, 6.06, 42.32], [4.98, 3.02, 41.56], [5.95, 4.06, 40.55], [4.02, 5.97, 40.46], [2.98, 5.01, 39.44], [2.03, 7.96, 38.69], [1.88, 6.11, 38.64], [4.07, 3.93, 38.51], [5.92, 4.08, 36.74], [2.11, 3.89, 36.62], [3.96, 4.04, 36.55], [3.01, 6.99, 35.87], [1.98, 6.03, 34.86], [4.02, 3.98, 34.67], [3.0, 3.0, 33.62], [2.05, 5.99, 33.05], [1.89, 4.14, 32.83], [0.12, 5.93, 32.76], [7.81, 4.18, 53.98], [2.07, 1.93, 53.95], [3.95, 2.05, 53.71], [0.94, 3.06, 53.14], [1.93, 4.07, 52.09], [3.97, 2.03, 51.89], [2.94, 1.06, 50.89], [1.99, 4.0, 50.21], [1.83, 2.16, 50.11], [0.04, 3.96, 50.01], [1.88, 4.11, 48.25], [6.07, 3.93, 48.12], [7.92, 4.08, 48.07], [2.97, 3.04, 47.32], [1.93, 2.07, 46.3], [0.01, 3.99, 46.21], [0.97, 5.02, 45.2], [2.02, 1.98, 44.44], [3.87, 2.13, 44.39], [0.06, 1.95, 44.26], [1.9, 2.1, 42.5], [0.09, 3.91, 42.37], [1.93, 4.06, 42.32], [2.98, 1.02, 41.56], [3.95, 2.06, 40.55], [2.02, 3.97, 40.46], [0.98, 3.01, 39.44], [0.03, 5.96, 38.69], [7.88, 4.11, 38.64], [2.07, 1.93, 38.51], [3.91, 2.09, 36.75], [0.11, 1.89, 36.63], [1.96, 2.05, 36.55], [1.0, 4.98, 35.83], [7.98, 4.01, 34.79], [2.02, 1.98, 34.66], [1.04, 0.96, 33.64], [0.01, 3.99, 32.9], [7.89, 2.06, 32.78], [6.12, 3.84, 32.8], [5.81, 2.18, 53.98], [0.07, 7.92, 53.95], [1.95, 0.05, 53.71], [6.94, 1.06, 53.14], [7.92, 2.07, 52.09], [1.97, 0.03, 51.89], [0.94, 7.06, 50.89], [7.99, 2.0, 50.21], [7.83, 0.16, 50.11], [6.04, 1.96, 50.01], [7.88, 2.12, 48.25], [4.07, 1.93, 48.12], [5.92, 2.08, 48.07], [0.97, 1.04, 47.32], [7.93, 0.07, 46.3], [6.0, 1.99, 46.21], [6.96, 3.02, 45.2], [0.02, 7.98, 44.44], [1.87, 0.13, 44.39], [6.05, 7.94, 44.26], [7.9, 0.1, 42.5], [6.08, 1.91, 42.37], [7.93, 2.06, 42.32], [0.99, 7.02, 41.56], [1.95, 0.06, 40.55], [0.02, 1.97, 40.46], [6.98, 1.01, 39.44], [6.03, 3.96, 38.69], [5.88, 2.11, 38.64], [0.07, 7.93, 38.51], [1.91, 0.09, 36.75], [6.12, 7.88, 36.64], [7.96, 0.05, 36.56], [7.02, 3.0, 35.83], [5.98, 2.01, 34.86], [0.03, 7.98, 34.68], [6.98, 7.02, 33.65], [5.96, 2.0, 33.05], [5.86, 0.13, 32.83], [4.11, 1.87, 32.79]], "largest_force_eV_per_A": 0.058}, "notes_on_the_results": {"warnings": ["Zn₃P₂'s bare levels, and so the dipole, are those of its partly filled plane, and may be far from a real surface's. So may the line-up, where the crystals hardly bond."]}, "run_times": ["structure search with the learned potential PET-MAD and D3 (240 atoms): 771 s on 16 vCPUs (AMD EPYC).", "r²SCAN+rVV10 potentials and edges of a bulk crystal in our DFT code, 2 runs (10 to 40 atoms): 5 to 21 s each on 16 vCPUs (AMD EPYC, Intel Xeon).", "HSE06 band edges of a bulk crystal in our DFT code (40 atoms): 12 s on 60 vCPUs (AMD EPYC).", "HSE06 band edges of a bulk crystal in our DFT code (10 atoms): 27 s on 16 vCPUs (Intel Xeon).", "r²SCAN+rVV10 relaxation of a slab in our DFT code, 5 runs (80 to 240 atoms): 78 to 1,109 s each on 16 vCPUs (AMD EPYC).", "r²SCAN+rVV10 single point of a slab in our DFT code, 2 runs (240 atoms): 370 to 424 s each on 60 vCPUs (AMD EPYC).", "r²SCAN+rVV10 single point of a slab in our DFT code, 3 runs (80 to 160 atoms): 109 to 154 s each on 16 vCPUs (AMD EPYC)."]}